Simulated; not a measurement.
{"series": "Thermal ALD on TaSi₂(10-12) with Si2Cl6 and then H2", "what_changes": "the metal's precursor", "about": "These values are gathered from the members' own records, and the series may have further members that aren't given here. A pair of members is compared in the methods that have both. The methods disagree on it if two put it in opposite orders, each by more than any stated margin, and it's otherwise too close to tell if one is within that margin. Signs are counted likewise. A percentage is null where the mean size is within the margin. Agreement between methods doesn't show that they're right.", "quantities": [{"quantity": "the lowest temperature at which the precursor by itself goes on depositing its metal, or a carbide, nitride, oxide or phosphide of it, in K", "methods_and_checks": ["Our own mean-field simulations of thermal ALD on one face of the film, every 25 °C from 50 to 650 °C, with rate constants from plane-wave DFT: rev-vdW-DF2's structures and vibrations, and each functional's single points. Doses are 10 Pa of the precursor for 2 s and 100 Pa of each co-reactant for 10 s. optB88-vdW is close kin to rev-vdW-DF2, and RPBE has no dispersion, which can give a molecule a false barrier to landing. The model has only the film's own surface and buries free carbon only where a quantity says so, so it can miss the decomposition that ends a real window. It assumes that by-products never return, so that an uphill cycle can run, that a dose of Si or B limits itself, and that just one layer of a compound film can react in a cycle, and mixes freely. It also assumes that H and a co-reactant's own species don't crowd the precursor's, though in DFT's layers they do. Many windows rest on that, so a note gives rev-vdW-DF2's value with shared crowding where it differs. Each cycle has its own list of steps, whose choice can change a carbon-bearing precursor's growth hundreds of times, and decide whether there is any. A full layer can jam, since a step's products need their whole size in it, which can give a false lack of growth. Growth can be very sensitive to those sizes: making one residue 7% smaller cut one cycle's a hundredfold, and giving fragments that differ only in H their own sizes, in place of one, moved some onsets by over 200 K, in several functionals alike. Growth counts as the film's where it's near its composition, the precursor doesn't go on depositing with its residues, and no one foreign solid stays favoured, with over one atom a nm² of its foreign elements on the face, through all the doses (in unlimited growth, the precursor's) of the last cycle, or of most of the last ones where they swing. One usually is after some dose, so a real film may be impure. Growth doesn't count as self-limited where a longer dose of the precursor, or of a co-reactant with Al or Zn, was found to raise the deposit steeply, to several layers. All four functionals put every checked deposition from a halide, a carbonyl or RuO4 too far uphill, by about half of its enthalpy's mean size, so a lack of growth, or etching, may be false even where they agree. This model missed our pass mark against published processes (70% of each outcome right, and temperatures within 50 K, better than guessing their median and 75% in order). So did an earlier version, whose cases guided its changes. It ran at its own doses, on flat faces, and is fitted to no case, but wasn't built blind to any. Growth counted, self-limited or not, at any temperature that the paper tried, unless one foreign solid stayed favoured. The figures are rev-vdW-DF2's. Its new cases are too few for a pass. Of 6 processes that grew the metal, it grew it in 3, but all of those are just old cases with one more dose. In 6 that grew an oxide or a nitride, it grew no metal, but nothing else either. For 7 precursors, its temperatures of decomposition were a mean 219 K from the published ones (42% of the absolute temperature; +162 K with its sign), or 120 K (23%; +40 K) if their carbon can become graphite, against 85 K for guessing their median. Many of the published ones are only upper bounds, and one is disputed. On the old cases, which are no test of the changes, it grew the metal in 19 of the 24 that did (RPBE in 4, and rev-vdW-DF2 in 2 if every adsorbate crowds every other), and wrongly in 3 of the 11 that didn't. It was off by 78 K (16%; +58 K) in 18 lowest reported temperatures of growth, against 47 K for guessing, and by 267 K (50%; +255 K) in 8 of decomposition, or 126 K (24%; +37 K) with graphite, against 86 K. Temperatures outside 50 to 650 °C count as those ends, and without graphite 9 of the 15 precursors didn't decompose below 650 °C. Most of the processes that grew the metal burn the ligands of Ru, Rh or Ir, and none confirms the model's growth from a chloride, or of a silicide or an aluminide. The model also missed our pass mark on published processes for Co, Cu, Ni, Pt, W and four nitrides, with no silicide or aluminide among them. They were listed beforehand, but the model was then changed after runs on closely related cycles, and a few weren't calculated. In rev-vdW-DF2 it grew the metal in 13 of 15 that did (7 if every adsorbate crowds every other, and 4 in RPBE), though two of those were only a Cu precursor's own decomposition. The count stayed at 13 until more of nitrogen's steps were added, which made it 14, but that came after these results had been seen, so the gain is no test. It grew the metal in just 2 of 12 more that had been set aside as poorer tests. It grew a conducting nitride in 2 of 10 that did, and only from 450 °C. Of 28 that gave an oxide, another nitride or nothing, it wrongly grew the conductor in 11 (4 with that crowding), and nothing in 14. With O₂ or O₃ as the only co-reactant, all 12 processes of Co, Cu, Ni and W really gave oxides, but it gave the metal in 7. It was off by a mean 122 K (23% of the absolute temperature; +89 K with its sign) in 11 lowest reported temperatures of growth, most of all on the nitrides, against 79 K for guessing their median. In 11 temperatures of decomposition, many only bounds and none on Cu or Ni, it was off by 264 K (51%; +264 K), or 135 K (26%; +84 K) with graphite, against 66 K. Those figures count as 650 °C the 2 that didn't grow below that, and the 7 that didn't decompose (1 with graphite)."], "members": [{"member": "Ta((CH3)3CN)(N(CH3)2)3", "note": "No temperature can be given in rev-vdW-DF2 and RPBE. Any metal from the precursor by itself grows at this compound face's rates, though it would soon cover the face, so such growth may be false. The precursor's carbon has no sink in the model's main runs, so any that stays shuts the face, and limits the growth by assumption. A lack of deposition by the precursor alone, or a window's upper end, is therefore no sign that it's stable. In the other limit, if its carbon can also become graphite with no barrier, which may be too easy, the precursor alone still stops up to 650 °C in rev-vdW-DF2. Other residues, or fragments that don't reach bare C, can still shut the face, so that is no sign of stability either. Near or below the simulated amounts of N*, DFT's layers rebuild the face or react, so their saturation is unsure, and a real face may go on reacting.", "r²SCAN+rVV10": 823.0, "optB88-vdW": 923.0}, {"member": "Ta(CH3)3Cl2", "note": "No temperature can be given in rev-vdW-DF2, r²SCAN+rVV10, optB88-vdW and RPBE. The precursor's carbon has no sink in the model's main runs, so any that stays shuts the face, and limits the growth by assumption. A lack of deposition by the precursor alone, or a window's upper end, is therefore no sign that it's stable. In the other limit, if its carbon can also become graphite with no barrier, which may be too easy, the precursor alone first goes on depositing at 300 °C in rev-vdW-DF2. Only bare C atoms and chains become graphite, so any other fragments can jam the face, and delay that by over 100 K. "}, {"member": "Ta(CH3O)5", "note": "No temperature can be given in r²SCAN+rVV10, optB88-vdW and RPBE. With shared crowding, none. Any metal from the precursor by itself grows at this compound face's rates, though it would soon cover the face, so such growth may be false. The precursor's carbon has no sink in the model's main runs, so any that stays shuts the face, and limits the growth by assumption. A lack of deposition by the precursor alone, or a window's upper end, is therefore no sign that it's stable. In the other limit, if its carbon can also become graphite with no barrier, which may be too easy, the precursor alone still stops up to 650 °C in rev-vdW-DF2. Other residues, or fragments that don't reach bare C, can still shut the face, so that is no sign of stability either. Near or below the simulated amounts of O*, DFT's layers rebuild the face or react, so their saturation is unsure, and a real face may go on reacting.", "rev-vdW-DF2": 773.0}, {"member": "Ta(N(CH3)2)5", "note": "No temperature can be given in rev-vdW-DF2, optB88-vdW and RPBE. Any metal from the precursor by itself grows at this compound face's rates, though it would soon cover the face, so such growth may be false. The precursor's carbon has no sink in the model's main runs, so any that stays shuts the face, and limits the growth by assumption. A lack of deposition by the precursor alone, or a window's upper end, is therefore no sign that it's stable. In the other limit, if its carbon can also become graphite with no barrier, which may be too easy, the precursor alone still stops up to 650 °C in rev-vdW-DF2. Other residues, or fragments that don't reach bare C, can still shut the face, so that is no sign of stability either. Near or below the simulated amounts of N*, DFT's layers rebuild the face or react, so their saturation is unsure, and a real face may go on reacting.", "r²SCAN+rVV10": 898.0}, {"member": "TaBr5", "note": "None up to 923 K in rev-vdW-DF2, r²SCAN+rVV10, optB88-vdW and RPBE. "}, {"member": "TaCl5", "note": "None up to 923 K in rev-vdW-DF2, r²SCAN+rVV10, optB88-vdW and RPBE. "}, {"member": "TaCp(CO)4", "note": "No temperature can be given in rev-vdW-DF2, r²SCAN+rVV10, optB88-vdW and RPBE. The precursor's carbon has no sink in the model's main runs, so any that stays shuts the face, and limits the growth by assumption. A lack of deposition by the precursor alone, or a window's upper end, is therefore no sign that it's stable. In the other limit, if its carbon can also become graphite with no barrier, which may be too easy, the precursor alone still stops up to 650 °C in rev-vdW-DF2. Other residues, or fragments that don't reach bare C, can still shut the face, so that is no sign of stability either. Near or below the simulated amounts of Ta(Cp)*, DFT's layers rebuild the face or react, so their saturation is unsure, and a real face may go on reacting."}, {"member": "TaF5", "note": "None up to 923 K in rev-vdW-DF2, r²SCAN+rVV10, optB88-vdW and RPBE. "}, {"member": "TaH3Cp2", "note": "No temperature can be given in rev-vdW-DF2, r²SCAN+rVV10, optB88-vdW and RPBE. The precursor's carbon has no sink in the model's main runs, so any that stays shuts the face, and limits the growth by assumption. A lack of deposition by the precursor alone, or a window's upper end, is therefore no sign that it's stable. In the other limit, if its carbon can also become graphite with no barrier, which may be too easy, the precursor alone still stops up to 650 °C in rev-vdW-DF2. Other residues, or fragments that don't reach bare C, can still shut the face, so that is no sign of stability either. Near or below the simulated amounts of Ta(Cp)*, DFT's layers rebuild the face or react, so their saturation is unsure, and a real face may go on reacting."}, {"member": "TaI5", "note": "None up to 923 K in rev-vdW-DF2, r²SCAN+rVV10 and optB88-vdW. Any metal from the precursor by itself grows at this compound face's rates, though it would soon cover the face, so such growth may be false. TaI4 leaves as fast as its vapour pressure in the model allows at 150 °C in rev-vdW-DF2; 125 °C in r²SCAN+rVV10; 200 °C in optB88-vdW. That rate is an upper bound, and the pressure can be several powers of ten off, so any etching, onset or end of growth there is unsure. In rev-vdW-DF2 TaI5's dose is over 10,000 times its vapour pressure at 50 °C, so it would probably just condense there. The model doesn't let it, so any growth there may be false.", "RPBE": 773.0}]}, {"quantity": "the lowest temperature at which one dose of the precursor by itself leaves a C atom a nm² in broken ligands, in K", "methods_and_checks": ["Our own mean-field simulations of thermal ALD on one face of the film, every 25 °C from 50 to 650 °C, with rate constants from plane-wave DFT: rev-vdW-DF2's structures and vibrations, and each functional's single points. Doses are 10 Pa of the precursor for 2 s and 100 Pa of each co-reactant for 10 s. optB88-vdW is close kin to rev-vdW-DF2, and RPBE has no dispersion, which can give a molecule a false barrier to landing. The model has only the film's own surface and buries free carbon only where a quantity says so, so it can miss the decomposition that ends a real window. It assumes that by-products never return, so that an uphill cycle can run, that a dose of Si or B limits itself, and that just one layer of a compound film can react in a cycle, and mixes freely. It also assumes that H and a co-reactant's own species don't crowd the precursor's, though in DFT's layers they do. Many windows rest on that, so a note gives rev-vdW-DF2's value with shared crowding where it differs. Each cycle has its own list of steps, whose choice can change a carbon-bearing precursor's growth hundreds of times, and decide whether there is any. A full layer can jam, since a step's products need their whole size in it, which can give a false lack of growth. Growth can be very sensitive to those sizes: making one residue 7% smaller cut one cycle's a hundredfold, and giving fragments that differ only in H their own sizes, in place of one, moved some onsets by over 200 K, in several functionals alike. Growth counts as the film's where it's near its composition, the precursor doesn't go on depositing with its residues, and no one foreign solid stays favoured, with over one atom a nm² of its foreign elements on the face, through all the doses (in unlimited growth, the precursor's) of the last cycle, or of most of the last ones where they swing. One usually is after some dose, so a real film may be impure. Growth doesn't count as self-limited where a longer dose of the precursor, or of a co-reactant with Al or Zn, was found to raise the deposit steeply, to several layers. All four functionals put every checked deposition from a halide, a carbonyl or RuO4 too far uphill, by about half of its enthalpy's mean size, so a lack of growth, or etching, may be false even where they agree. This model missed our pass mark against published processes (70% of each outcome right, and temperatures within 50 K, better than guessing their median and 75% in order). So did an earlier version, whose cases guided its changes. It ran at its own doses, on flat faces, and is fitted to no case, but wasn't built blind to any. Growth counted, self-limited or not, at any temperature that the paper tried, unless one foreign solid stayed favoured. The figures are rev-vdW-DF2's. Its new cases are too few for a pass. Of 6 processes that grew the metal, it grew it in 3, but all of those are just old cases with one more dose. In 6 that grew an oxide or a nitride, it grew no metal, but nothing else either. For 7 precursors, its temperatures of decomposition were a mean 219 K from the published ones (42% of the absolute temperature; +162 K with its sign), or 120 K (23%; +40 K) if their carbon can become graphite, against 85 K for guessing their median. Many of the published ones are only upper bounds, and one is disputed. On the old cases, which are no test of the changes, it grew the metal in 19 of the 24 that did (RPBE in 4, and rev-vdW-DF2 in 2 if every adsorbate crowds every other), and wrongly in 3 of the 11 that didn't. It was off by 78 K (16%; +58 K) in 18 lowest reported temperatures of growth, against 47 K for guessing, and by 267 K (50%; +255 K) in 8 of decomposition, or 126 K (24%; +37 K) with graphite, against 86 K. Temperatures outside 50 to 650 °C count as those ends, and without graphite 9 of the 15 precursors didn't decompose below 650 °C. Most of the processes that grew the metal burn the ligands of Ru, Rh or Ir, and none confirms the model's growth from a chloride, or of a silicide or an aluminide. The model also missed our pass mark on published processes for Co, Cu, Ni, Pt, W and four nitrides, with no silicide or aluminide among them. They were listed beforehand, but the model was then changed after runs on closely related cycles, and a few weren't calculated. In rev-vdW-DF2 it grew the metal in 13 of 15 that did (7 if every adsorbate crowds every other, and 4 in RPBE), though two of those were only a Cu precursor's own decomposition. The count stayed at 13 until more of nitrogen's steps were added, which made it 14, but that came after these results had been seen, so the gain is no test. It grew the metal in just 2 of 12 more that had been set aside as poorer tests. It grew a conducting nitride in 2 of 10 that did, and only from 450 °C. Of 28 that gave an oxide, another nitride or nothing, it wrongly grew the conductor in 11 (4 with that crowding), and nothing in 14. With O₂ or O₃ as the only co-reactant, all 12 processes of Co, Cu, Ni and W really gave oxides, but it gave the metal in 7. It was off by a mean 122 K (23% of the absolute temperature; +89 K with its sign) in 11 lowest reported temperatures of growth, most of all on the nitrides, against 79 K for guessing their median. In 11 temperatures of decomposition, many only bounds and none on Cu or Ni, it was off by 264 K (51%; +264 K), or 135 K (26%; +84 K) with graphite, against 66 K. Those figures count as 650 °C the 2 that didn't grow below that, and the 7 that didn't decompose (1 with graphite)."], "members": [{"member": "Ta((CH3)3CN)(N(CH3)2)3", "note": "None up to 923 K in RPBE. Perhaps lower in rev-vdW-DF2, r²SCAN+rVV10 and optB88-vdW. With shared crowding, 373 K. Any metal from the precursor by itself grows at this compound face's rates, though it would soon cover the face, so such growth may be false. The precursor's carbon has no sink in the model's main runs, so any that stays shuts the face, and limits the growth by assumption. A lack of deposition by the precursor alone, or a window's upper end, is therefore no sign that it's stable. In the other limit, if its carbon can also become graphite with no barrier, which may be too easy, the precursor alone still stops up to 650 °C in rev-vdW-DF2. Other residues, or fragments that don't reach bare C, can still shut the face, so that is no sign of stability either. Near or below the simulated amounts of N*, DFT's layers rebuild the face or react, so their saturation is unsure, and a real face may go on reacting.", "rev-vdW-DF2": 323.0, "r²SCAN+rVV10": 323.0, "optB88-vdW": 323.0}, {"member": "Ta(CH3)3Cl2", "note": "None up to 923 K in RPBE. Perhaps lower in rev-vdW-DF2, r²SCAN+rVV10 and optB88-vdW. The precursor's carbon has no sink in the model's main runs, so any that stays shuts the face, and limits the growth by assumption. A lack of deposition by the precursor alone, or a window's upper end, is therefore no sign that it's stable. In the other limit, if its carbon can also become graphite with no barrier, which may be too easy, the precursor alone first goes on depositing at 300 °C in rev-vdW-DF2. Only bare C atoms and chains become graphite, so any other fragments can jam the face, and delay that by over 100 K. ", "rev-vdW-DF2": 323.0, "r²SCAN+rVV10": 323.0, "optB88-vdW": 323.0}, {"member": "Ta(CH3O)5", "note": "None up to 923 K in RPBE. Perhaps lower in rev-vdW-DF2 and optB88-vdW. With shared crowding, 423 K. Any metal from the precursor by itself grows at this compound face's rates, though it would soon cover the face, so such growth may be false. The precursor's carbon has no sink in the model's main runs, so any that stays shuts the face, and limits the growth by assumption. A lack of deposition by the precursor alone, or a window's upper end, is therefore no sign that it's stable. In the other limit, if its carbon can also become graphite with no barrier, which may be too easy, the precursor alone still stops up to 650 °C in rev-vdW-DF2. Other residues, or fragments that don't reach bare C, can still shut the face, so that is no sign of stability either. Near or below the simulated amounts of O*, DFT's layers rebuild the face or react, so their saturation is unsure, and a real face may go on reacting.", "rev-vdW-DF2": 323.0, "r²SCAN+rVV10": 348.0, "optB88-vdW": 323.0}, {"member": "Ta(N(CH3)2)5", "note": "None up to 923 K in RPBE. Perhaps lower in rev-vdW-DF2 and r²SCAN+rVV10. Any metal from the precursor by itself grows at this compound face's rates, though it would soon cover the face, so such growth may be false. The precursor's carbon has no sink in the model's main runs, so any that stays shuts the face, and limits the growth by assumption. A lack of deposition by the precursor alone, or a window's upper end, is therefore no sign that it's stable. In the other limit, if its carbon can also become graphite with no barrier, which may be too easy, the precursor alone still stops up to 650 °C in rev-vdW-DF2. Other residues, or fragments that don't reach bare C, can still shut the face, so that is no sign of stability either. Near or below the simulated amounts of N*, DFT's layers rebuild the face or react, so their saturation is unsure, and a real face may go on reacting.", "rev-vdW-DF2": 323.0, "r²SCAN+rVV10": 323.0, "optB88-vdW": 348.0}, {"member": "TaCp(CO)4", "note": "None up to 923 K in RPBE. The precursor's carbon has no sink in the model's main runs, so any that stays shuts the face, and limits the growth by assumption. A lack of deposition by the precursor alone, or a window's upper end, is therefore no sign that it's stable. In the other limit, if its carbon can also become graphite with no barrier, which may be too easy, the precursor alone still stops up to 650 °C in rev-vdW-DF2. Other residues, or fragments that don't reach bare C, can still shut the face, so that is no sign of stability either. Near or below the simulated amounts of Ta(Cp)*, DFT's layers rebuild the face or react, so their saturation is unsure, and a real face may go on reacting.", "rev-vdW-DF2": 548.0, "r²SCAN+rVV10": 598.0, "optB88-vdW": 598.0}, {"member": "TaH3Cp2", "note": "None up to 923 K in RPBE. Perhaps lower in rev-vdW-DF2 and r²SCAN+rVV10. With shared crowding, 348 K. The precursor's carbon has no sink in the model's main runs, so any that stays shuts the face, and limits the growth by assumption. A lack of deposition by the precursor alone, or a window's upper end, is therefore no sign that it's stable. In the other limit, if its carbon can also become graphite with no barrier, which may be too easy, the precursor alone still stops up to 650 °C in rev-vdW-DF2. Other residues, or fragments that don't reach bare C, can still shut the face, so that is no sign of stability either. Near or below the simulated amounts of Ta(Cp)*, DFT's layers rebuild the face or react, so their saturation is unsure, and a real face may go on reacting.", "rev-vdW-DF2": 323.0, "r²SCAN+rVV10": 323.0, "optB88-vdW": 348.0}], "agreement": {"margin": 25.0, "all methods": {"on_each_member's_sign": {"agree": 6, "disagree": 0}, "on_each_pair's_order": {"agree": 5, "disagree": 0, "too_close_to_tell": 10}}, "r²SCAN+rVV10 against rev-vdW-DF2": {"on_each_member's_sign": {"agree": 6, "disagree": 0}, "on_each_pair's_order": {"agree": 5, "disagree": 0, "too_close_to_tell": 10}, "mean_difference": 12.5, "mean_absolute_difference_as_percent_of_the_mean_size": 3.5, "mean_absolute_difference_in_changes_between_members_as_percent_of_their_mean_size": 28.9}, "optB88-vdW against rev-vdW-DF2": {"on_each_member's_sign": {"agree": 6, "disagree": 0}, "on_each_pair's_order": {"agree": 5, "disagree": 0, "too_close_to_tell": 10}, "mean_difference": 16.7, "mean_absolute_difference_as_percent_of_the_mean_size": 4.6, "mean_absolute_difference_in_changes_between_members_as_percent_of_their_mean_size": 31.1}}}, {"quantity": "the lowest temperature at which the precursor by itself goes on depositing if its carbon can also become graphite with no barrier, in K", "methods_and_checks": ["Our own mean-field simulations of thermal ALD on one face of the film, every 25 °C from 50 to 650 °C, with rate constants from plane-wave DFT: rev-vdW-DF2's structures and vibrations, and each functional's single points. Doses are 10 Pa of the precursor for 2 s and 100 Pa of each co-reactant for 10 s. optB88-vdW is close kin to rev-vdW-DF2, and RPBE has no dispersion, which can give a molecule a false barrier to landing. The model has only the film's own surface and buries free carbon only where a quantity says so, so it can miss the decomposition that ends a real window. It assumes that by-products never return, so that an uphill cycle can run, that a dose of Si or B limits itself, and that just one layer of a compound film can react in a cycle, and mixes freely. It also assumes that H and a co-reactant's own species don't crowd the precursor's, though in DFT's layers they do. Many windows rest on that, so a note gives rev-vdW-DF2's value with shared crowding where it differs. Each cycle has its own list of steps, whose choice can change a carbon-bearing precursor's growth hundreds of times, and decide whether there is any. A full layer can jam, since a step's products need their whole size in it, which can give a false lack of growth. Growth can be very sensitive to those sizes: making one residue 7% smaller cut one cycle's a hundredfold, and giving fragments that differ only in H their own sizes, in place of one, moved some onsets by over 200 K, in several functionals alike. Growth counts as the film's where it's near its composition, the precursor doesn't go on depositing with its residues, and no one foreign solid stays favoured, with over one atom a nm² of its foreign elements on the face, through all the doses (in unlimited growth, the precursor's) of the last cycle, or of most of the last ones where they swing. One usually is after some dose, so a real film may be impure. Growth doesn't count as self-limited where a longer dose of the precursor, or of a co-reactant with Al or Zn, was found to raise the deposit steeply, to several layers. All four functionals put every checked deposition from a halide, a carbonyl or RuO4 too far uphill, by about half of its enthalpy's mean size, so a lack of growth, or etching, may be false even where they agree. This model missed our pass mark against published processes (70% of each outcome right, and temperatures within 50 K, better than guessing their median and 75% in order). So did an earlier version, whose cases guided its changes. It ran at its own doses, on flat faces, and is fitted to no case, but wasn't built blind to any. Growth counted, self-limited or not, at any temperature that the paper tried, unless one foreign solid stayed favoured. The figures are rev-vdW-DF2's. Its new cases are too few for a pass. Of 6 processes that grew the metal, it grew it in 3, but all of those are just old cases with one more dose. In 6 that grew an oxide or a nitride, it grew no metal, but nothing else either. For 7 precursors, its temperatures of decomposition were a mean 219 K from the published ones (42% of the absolute temperature; +162 K with its sign), or 120 K (23%; +40 K) if their carbon can become graphite, against 85 K for guessing their median. Many of the published ones are only upper bounds, and one is disputed. On the old cases, which are no test of the changes, it grew the metal in 19 of the 24 that did (RPBE in 4, and rev-vdW-DF2 in 2 if every adsorbate crowds every other), and wrongly in 3 of the 11 that didn't. It was off by 78 K (16%; +58 K) in 18 lowest reported temperatures of growth, against 47 K for guessing, and by 267 K (50%; +255 K) in 8 of decomposition, or 126 K (24%; +37 K) with graphite, against 86 K. Temperatures outside 50 to 650 °C count as those ends, and without graphite 9 of the 15 precursors didn't decompose below 650 °C. Most of the processes that grew the metal burn the ligands of Ru, Rh or Ir, and none confirms the model's growth from a chloride, or of a silicide or an aluminide. The model also missed our pass mark on published processes for Co, Cu, Ni, Pt, W and four nitrides, with no silicide or aluminide among them. They were listed beforehand, but the model was then changed after runs on closely related cycles, and a few weren't calculated. In rev-vdW-DF2 it grew the metal in 13 of 15 that did (7 if every adsorbate crowds every other, and 4 in RPBE), though two of those were only a Cu precursor's own decomposition. The count stayed at 13 until more of nitrogen's steps were added, which made it 14, but that came after these results had been seen, so the gain is no test. It grew the metal in just 2 of 12 more that had been set aside as poorer tests. It grew a conducting nitride in 2 of 10 that did, and only from 450 °C. Of 28 that gave an oxide, another nitride or nothing, it wrongly grew the conductor in 11 (4 with that crowding), and nothing in 14. With O₂ or O₃ as the only co-reactant, all 12 processes of Co, Cu, Ni and W really gave oxides, but it gave the metal in 7. It was off by a mean 122 K (23% of the absolute temperature; +89 K with its sign) in 11 lowest reported temperatures of growth, most of all on the nitrides, against 79 K for guessing their median. In 11 temperatures of decomposition, many only bounds and none on Cu or Ni, it was off by 264 K (51%; +264 K), or 135 K (26%; +84 K) with graphite, against 66 K. Those figures count as 650 °C the 2 that didn't grow below that, and the 7 that didn't decompose (1 with graphite)."], "members": [{"member": "Ta((CH3)3CN)(N(CH3)2)3", "note": "No temperature can be given in rev-vdW-DF2 and RPBE. Any metal from the precursor by itself grows at this compound face's rates, though it would soon cover the face, so such growth may be false. The precursor's carbon has no sink in the model's main runs, so any that stays shuts the face, and limits the growth by assumption. A lack of deposition by the precursor alone, or a window's upper end, is therefore no sign that it's stable. In the other limit, if its carbon can also become graphite with no barrier, which may be too easy, the precursor alone still stops up to 650 °C in rev-vdW-DF2. Other residues, or fragments that don't reach bare C, can still shut the face, so that is no sign of stability either. Near or below the simulated amounts of N*, DFT's layers rebuild the face or react, so their saturation is unsure, and a real face may go on reacting.", "r²SCAN+rVV10": 648.0, "optB88-vdW": 573.0}, {"member": "Ta(CH3)3Cl2", "note": "No temperature can be given in RPBE. The precursor's carbon has no sink in the model's main runs, so any that stays shuts the face, and limits the growth by assumption. A lack of deposition by the precursor alone, or a window's upper end, is therefore no sign that it's stable. In the other limit, if its carbon can also become graphite with no barrier, which may be too easy, the precursor alone first goes on depositing at 300 °C in rev-vdW-DF2. Only bare C atoms and chains become graphite, so any other fragments can jam the face, and delay that by over 100 K. ", "rev-vdW-DF2": 573.0, "r²SCAN+rVV10": 823.0, "optB88-vdW": 598.0}, {"member": "Ta(CH3O)5", "note": "No temperature can be given in rev-vdW-DF2, r²SCAN+rVV10, optB88-vdW and RPBE. Any metal from the precursor by itself grows at this compound face's rates, though it would soon cover the face, so such growth may be false. The precursor's carbon has no sink in the model's main runs, so any that stays shuts the face, and limits the growth by assumption. A lack of deposition by the precursor alone, or a window's upper end, is therefore no sign that it's stable. In the other limit, if its carbon can also become graphite with no barrier, which may be too easy, the precursor alone still stops up to 650 °C in rev-vdW-DF2. Other residues, or fragments that don't reach bare C, can still shut the face, so that is no sign of stability either. Near or below the simulated amounts of O*, DFT's layers rebuild the face or react, so their saturation is unsure, and a real face may go on reacting."}, {"member": "Ta(N(CH3)2)5", "note": "No temperature can be given in rev-vdW-DF2, optB88-vdW and RPBE. Any metal from the precursor by itself grows at this compound face's rates, though it would soon cover the face, so such growth may be false. The precursor's carbon has no sink in the model's main runs, so any that stays shuts the face, and limits the growth by assumption. A lack of deposition by the precursor alone, or a window's upper end, is therefore no sign that it's stable. In the other limit, if its carbon can also become graphite with no barrier, which may be too easy, the precursor alone still stops up to 650 °C in rev-vdW-DF2. Other residues, or fragments that don't reach bare C, can still shut the face, so that is no sign of stability either. Near or below the simulated amounts of N*, DFT's layers rebuild the face or react, so their saturation is unsure, and a real face may go on reacting.", "r²SCAN+rVV10": 898.0}, {"member": "TaCp(CO)4", "note": "No temperature can be given in rev-vdW-DF2, r²SCAN+rVV10, optB88-vdW and RPBE. The precursor's carbon has no sink in the model's main runs, so any that stays shuts the face, and limits the growth by assumption. A lack of deposition by the precursor alone, or a window's upper end, is therefore no sign that it's stable. In the other limit, if its carbon can also become graphite with no barrier, which may be too easy, the precursor alone still stops up to 650 °C in rev-vdW-DF2. Other residues, or fragments that don't reach bare C, can still shut the face, so that is no sign of stability either. Near or below the simulated amounts of Ta(Cp)*, DFT's layers rebuild the face or react, so their saturation is unsure, and a real face may go on reacting."}, {"member": "TaH3Cp2", "note": "No temperature can be given in rev-vdW-DF2, r²SCAN+rVV10, optB88-vdW and RPBE. The precursor's carbon has no sink in the model's main runs, so any that stays shuts the face, and limits the growth by assumption. A lack of deposition by the precursor alone, or a window's upper end, is therefore no sign that it's stable. In the other limit, if its carbon can also become graphite with no barrier, which may be too easy, the precursor alone still stops up to 650 °C in rev-vdW-DF2. Other residues, or fragments that don't reach bare C, can still shut the face, so that is no sign of stability either. Near or below the simulated amounts of Ta(Cp)*, DFT's layers rebuild the face or react, so their saturation is unsure, and a real face may go on reacting."}], "agreement": {"margin": 25.0, "all methods": {"on_each_member's_sign": {"agree": 2, "disagree": 0}, "on_each_pair's_order": {"agree": 0, "disagree": 0, "too_close_to_tell": 1}}, "optB88-vdW against r²SCAN+rVV10": {"on_each_member's_sign": {"agree": 2, "disagree": 0}, "on_each_pair's_order": {"agree": 0, "disagree": 0, "too_close_to_tell": 1}, "mean_difference": -150.0, "mean_absolute_difference_as_percent_of_the_mean_size": 20.4, "mean_absolute_difference_in_changes_between_members_as_percent_of_their_mean_size": 85.7}}}, {"quantity": "the width of the film's window of self-limited growth up to 400 °C, in K (25 for each temperature in it)", "methods_and_checks": ["Our own mean-field simulations of thermal ALD on one face of the film, every 25 °C from 50 to 650 °C, with rate constants from plane-wave DFT: rev-vdW-DF2's structures and vibrations, and each functional's single points. Doses are 10 Pa of the precursor for 2 s and 100 Pa of each co-reactant for 10 s. optB88-vdW is close kin to rev-vdW-DF2, and RPBE has no dispersion, which can give a molecule a false barrier to landing. The model has only the film's own surface and buries free carbon only where a quantity says so, so it can miss the decomposition that ends a real window. It assumes that by-products never return, so that an uphill cycle can run, that a dose of Si or B limits itself, and that just one layer of a compound film can react in a cycle, and mixes freely. It also assumes that H and a co-reactant's own species don't crowd the precursor's, though in DFT's layers they do. Many windows rest on that, so a note gives rev-vdW-DF2's value with shared crowding where it differs. Each cycle has its own list of steps, whose choice can change a carbon-bearing precursor's growth hundreds of times, and decide whether there is any. A full layer can jam, since a step's products need their whole size in it, which can give a false lack of growth. Growth can be very sensitive to those sizes: making one residue 7% smaller cut one cycle's a hundredfold, and giving fragments that differ only in H their own sizes, in place of one, moved some onsets by over 200 K, in several functionals alike. Growth counts as the film's where it's near its composition, the precursor doesn't go on depositing with its residues, and no one foreign solid stays favoured, with over one atom a nm² of its foreign elements on the face, through all the doses (in unlimited growth, the precursor's) of the last cycle, or of most of the last ones where they swing. One usually is after some dose, so a real film may be impure. Growth doesn't count as self-limited where a longer dose of the precursor, or of a co-reactant with Al or Zn, was found to raise the deposit steeply, to several layers. All four functionals put every checked deposition from a halide, a carbonyl or RuO4 too far uphill, by about half of its enthalpy's mean size, so a lack of growth, or etching, may be false even where they agree. This model missed our pass mark against published processes (70% of each outcome right, and temperatures within 50 K, better than guessing their median and 75% in order). So did an earlier version, whose cases guided its changes. It ran at its own doses, on flat faces, and is fitted to no case, but wasn't built blind to any. Growth counted, self-limited or not, at any temperature that the paper tried, unless one foreign solid stayed favoured. The figures are rev-vdW-DF2's. Its new cases are too few for a pass. Of 6 processes that grew the metal, it grew it in 3, but all of those are just old cases with one more dose. In 6 that grew an oxide or a nitride, it grew no metal, but nothing else either. For 7 precursors, its temperatures of decomposition were a mean 219 K from the published ones (42% of the absolute temperature; +162 K with its sign), or 120 K (23%; +40 K) if their carbon can become graphite, against 85 K for guessing their median. Many of the published ones are only upper bounds, and one is disputed. On the old cases, which are no test of the changes, it grew the metal in 19 of the 24 that did (RPBE in 4, and rev-vdW-DF2 in 2 if every adsorbate crowds every other), and wrongly in 3 of the 11 that didn't. It was off by 78 K (16%; +58 K) in 18 lowest reported temperatures of growth, against 47 K for guessing, and by 267 K (50%; +255 K) in 8 of decomposition, or 126 K (24%; +37 K) with graphite, against 86 K. Temperatures outside 50 to 650 °C count as those ends, and without graphite 9 of the 15 precursors didn't decompose below 650 °C. Most of the processes that grew the metal burn the ligands of Ru, Rh or Ir, and none confirms the model's growth from a chloride, or of a silicide or an aluminide. The model also missed our pass mark on published processes for Co, Cu, Ni, Pt, W and four nitrides, with no silicide or aluminide among them. They were listed beforehand, but the model was then changed after runs on closely related cycles, and a few weren't calculated. In rev-vdW-DF2 it grew the metal in 13 of 15 that did (7 if every adsorbate crowds every other, and 4 in RPBE), though two of those were only a Cu precursor's own decomposition. The count stayed at 13 until more of nitrogen's steps were added, which made it 14, but that came after these results had been seen, so the gain is no test. It grew the metal in just 2 of 12 more that had been set aside as poorer tests. It grew a conducting nitride in 2 of 10 that did, and only from 450 °C. Of 28 that gave an oxide, another nitride or nothing, it wrongly grew the conductor in 11 (4 with that crowding), and nothing in 14. With O₂ or O₃ as the only co-reactant, all 12 processes of Co, Cu, Ni and W really gave oxides, but it gave the metal in 7. It was off by a mean 122 K (23% of the absolute temperature; +89 K with its sign) in 11 lowest reported temperatures of growth, most of all on the nitrides, against 79 K for guessing their median. In 11 temperatures of decomposition, many only bounds and none on Cu or Ni, it was off by 264 K (51%; +264 K), or 135 K (26%; +84 K) with graphite, against 66 K. Those figures count as 650 °C the 2 that didn't grow below that, and the 7 that didn't decompose (1 with graphite)."], "members": [{"member": "Ta((CH3)3CN)(N(CH3)2)3", "note": "Any metal from the precursor by itself grows at this compound face's rates, though it would soon cover the face, so such growth may be false. The precursor's carbon has no sink in the model's main runs, so any that stays shuts the face, and limits the growth by assumption. A lack of deposition by the precursor alone, or a window's upper end, is therefore no sign that it's stable. In the other limit, if its carbon can also become graphite with no barrier, which may be too easy, the precursor alone still stops up to 650 °C in rev-vdW-DF2. Other residues, or fragments that don't reach bare C, can still shut the face, so that is no sign of stability either. Near or below the simulated amounts of N*, DFT's layers rebuild the face or react, so their saturation is unsure, and a real face may go on reacting.", "rev-vdW-DF2": 0.0, "r²SCAN+rVV10": 0.0, "optB88-vdW": 0.0, "RPBE": 0.0}, {"member": "Ta(CH3)3Cl2", "note": "The precursor's carbon has no sink in the model's main runs, so any that stays shuts the face, and limits the growth by assumption. A lack of deposition by the precursor alone, or a window's upper end, is therefore no sign that it's stable. In the other limit, if its carbon can also become graphite with no barrier, which may be too easy, the precursor alone first goes on depositing at 300 °C in rev-vdW-DF2. Only bare C atoms and chains become graphite, so any other fragments can jam the face, and delay that by over 100 K. ", "rev-vdW-DF2": 0.0, "r²SCAN+rVV10": 0.0, "optB88-vdW": 0.0, "RPBE": 0.0}, {"member": "Ta(CH3O)5", "note": "Any metal from the precursor by itself grows at this compound face's rates, though it would soon cover the face, so such growth may be false. The precursor's carbon has no sink in the model's main runs, so any that stays shuts the face, and limits the growth by assumption. A lack of deposition by the precursor alone, or a window's upper end, is therefore no sign that it's stable. In the other limit, if its carbon can also become graphite with no barrier, which may be too easy, the precursor alone still stops up to 650 °C in rev-vdW-DF2. Other residues, or fragments that don't reach bare C, can still shut the face, so that is no sign of stability either. Near or below the simulated amounts of O*, DFT's layers rebuild the face or react, so their saturation is unsure, and a real face may go on reacting.", "rev-vdW-DF2": 0.0, "r²SCAN+rVV10": 0.0, "optB88-vdW": 0.0, "RPBE": 0.0}, {"member": "Ta(N(CH3)2)5", "note": "Any metal from the precursor by itself grows at this compound face's rates, though it would soon cover the face, so such growth may be false. The precursor's carbon has no sink in the model's main runs, so any that stays shuts the face, and limits the growth by assumption. A lack of deposition by the precursor alone, or a window's upper end, is therefore no sign that it's stable. In the other limit, if its carbon can also become graphite with no barrier, which may be too easy, the precursor alone still stops up to 650 °C in rev-vdW-DF2. Other residues, or fragments that don't reach bare C, can still shut the face, so that is no sign of stability either. Near or below the simulated amounts of N*, DFT's layers rebuild the face or react, so their saturation is unsure, and a real face may go on reacting.", "rev-vdW-DF2": 0.0, "r²SCAN+rVV10": 0.0, "optB88-vdW": 0.0, "RPBE": 0.0}, {"member": "TaBr5", "rev-vdW-DF2": 0.0, "r²SCAN+rVV10": 0.0, "optB88-vdW": 0.0, "RPBE": 0.0}, {"member": "TaCl5", "rev-vdW-DF2": 0.0, "r²SCAN+rVV10": 0.0, "optB88-vdW": 0.0, "RPBE": 0.0}, {"member": "TaCp(CO)4", "note": "The precursor's carbon has no sink in the model's main runs, so any that stays shuts the face, and limits the growth by assumption. A lack of deposition by the precursor alone, or a window's upper end, is therefore no sign that it's stable. In the other limit, if its carbon can also become graphite with no barrier, which may be too easy, the precursor alone still stops up to 650 °C in rev-vdW-DF2. Other residues, or fragments that don't reach bare C, can still shut the face, so that is no sign of stability either. Near or below the simulated amounts of Ta(Cp)*, DFT's layers rebuild the face or react, so their saturation is unsure, and a real face may go on reacting.", "rev-vdW-DF2": 0.0, "r²SCAN+rVV10": 0.0, "optB88-vdW": 0.0, "RPBE": 0.0}, {"member": "TaF5", "rev-vdW-DF2": 0.0, "r²SCAN+rVV10": 0.0, "optB88-vdW": 0.0, "RPBE": 0.0}, {"member": "TaH3Cp2", "note": "The precursor's carbon has no sink in the model's main runs, so any that stays shuts the face, and limits the growth by assumption. A lack of deposition by the precursor alone, or a window's upper end, is therefore no sign that it's stable. In the other limit, if its carbon can also become graphite with no barrier, which may be too easy, the precursor alone still stops up to 650 °C in rev-vdW-DF2. Other residues, or fragments that don't reach bare C, can still shut the face, so that is no sign of stability either. Near or below the simulated amounts of Ta(Cp)*, DFT's layers rebuild the face or react, so their saturation is unsure, and a real face may go on reacting.", "rev-vdW-DF2": 0.0, "r²SCAN+rVV10": 0.0, "optB88-vdW": 0.0, "RPBE": 0.0}, {"member": "TaI5", "note": "Any metal from the precursor by itself grows at this compound face's rates, though it would soon cover the face, so such growth may be false. TaI4 leaves as fast as its vapour pressure in the model allows at 150 °C in rev-vdW-DF2; 125 to 150 °C in r²SCAN+rVV10; 200 °C in optB88-vdW. That rate is an upper bound, and the pressure can be several powers of ten off, so any etching, onset or end of growth there is unsure. In rev-vdW-DF2 TaI5's dose is over 10,000 times its vapour pressure at 50 °C, so it would probably just condense there. The model doesn't let it, so any growth there may be false. In rev-vdW-DF2 at 350 to 400 °C a dose converts or removes nearly all of the main solid in the one layer within reach, so with a deeper reach it might go on.", "rev-vdW-DF2": 0.0, "r²SCAN+rVV10": 0.0, "optB88-vdW": 0.0, "RPBE": 0.0}], "agreement": {"margin": 25.0, "all methods but RPBE": {"on_each_member's_sign": {"agree": 0, "disagree": 0, "too_close_to_tell": 10}, "on_each_pair's_order": {"agree": 0, "disagree": 0, "too_close_to_tell": 45}}, "all methods": {"on_each_member's_sign": {"agree": 0, "disagree": 0, "too_close_to_tell": 10}, "on_each_pair's_order": {"agree": 0, "disagree": 0, "too_close_to_tell": 45}}, "r²SCAN+rVV10 against rev-vdW-DF2": {"on_each_member's_sign": {"agree": 0, "disagree": 0, "too_close_to_tell": 10}, "on_each_pair's_order": {"agree": 0, "disagree": 0, "too_close_to_tell": 45}, "mean_difference": 0.0, "mean_absolute_difference_as_percent_of_the_mean_size": null, "mean_absolute_difference_in_changes_between_members_as_percent_of_their_mean_size": null}, "optB88-vdW against rev-vdW-DF2": {"on_each_member's_sign": {"agree": 0, "disagree": 0, "too_close_to_tell": 10}, "on_each_pair's_order": {"agree": 0, "disagree": 0, "too_close_to_tell": 45}, "mean_difference": 0.0, "mean_absolute_difference_as_percent_of_the_mean_size": null, "mean_absolute_difference_in_changes_between_members_as_percent_of_their_mean_size": null}, "RPBE against rev-vdW-DF2": {"on_each_member's_sign": {"agree": 0, "disagree": 0, "too_close_to_tell": 10}, "on_each_pair's_order": {"agree": 0, "disagree": 0, "too_close_to_tell": 45}, "mean_difference": 0.0, "mean_absolute_difference_as_percent_of_the_mean_size": null, "mean_absolute_difference_in_changes_between_members_as_percent_of_their_mean_size": null}}}]}